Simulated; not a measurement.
{"series": "On the (100) face of a rock-salt oxide, Hhfac hands one hfac to a metal atom, while the rest of it bonds to an O atom", "what_changes": "the compound", "about": "These values are gathered from the members' own records, and the series may have further members that aren't given here. A pair of members is compared in the methods that have both. The methods disagree on it if two put it in opposite orders, each by more than any stated margin, and it's otherwise too close to tell if one is within that margin. Signs are counted likewise. A percentage is null where the mean size is within the margin. Agreement between methods doesn't show that they're right.", "quantities": [{"quantity": "the largest rise on the whole way from the reactants to the products, any desorption included, in eV", "methods_and_checks": ["A model of a step in thermal atomic layer etching. Materials and reagents are varied systematically, so this pair needn't be a known or workable etch. A star marks what is bound to the surface. Each gas is the one written molecule, though some would condense or form dimers, as those of Al and Ga do strongly. Plane-wave PAW DFT on slabs in the DFT code, with no zero-point terms. A learned potential proposed the structures, r²SCAN+rVV10 converged them, and any other method is a single point on those. This sort of step hasn't been checked against measurements on surfaces. RPBE has no dispersion term, so can put a state that dispersion binds, as it does a large adsorbed molecule, far too high. The methods' agreement is therefore also counted without it. A search with twice the effort and another seed led DFT to a highest saddle or a product over 0.1 eV lower in 8 of 28 repeated cases (by up to 1.19 eV), and to another sort of outcome in 3. On bare oxides alone, it found a lower one in 4 of 7."], "members": [{"member": "CaO", "note": "O* + Hhfac → O–H* + hfac*. hfac is hexafluoroacetylacetonate. H goes to a bridging O of the same Ca atom. No saddle was found on its path.", "r²SCAN+rVV10": 0.0}, {"member": "CoO", "note": "O* + Hhfac → O–H* + hfac*. hfac is hexafluoroacetylacetonate. H goes to a bridging O of the same Co atom. The gap all but closes on the way. No saddle was found on its path. Its own record lists a doubt.", "r²SCAN+rVV10": 0.0}, {"member": "MgO", "note": "O* + Hhfac → O–H* + hfac*. hfac is hexafluoroacetylacetonate. H goes to a bridging O of the same Mg atom. No saddle was found on its path.", "r²SCAN+rVV10": 0.0}, {"member": "NiO", "note": "O* + Hhfac → O–H* + hfac*. hfac is hexafluoroacetylacetonate. H goes to a bridging O of the same Ni atom. A path with no barrier was found. The rise from the adsorbed complex is unknown."}]}, {"quantity": "the reaction energy, in eV", "methods_and_checks": ["A model of a step in thermal atomic layer etching. Materials and reagents are varied systematically, so this pair needn't be a known or workable etch. A star marks what is bound to the surface. Each gas is the one written molecule, though some would condense or form dimers, as those of Al and Ga do strongly. Plane-wave PAW DFT on slabs in the DFT code, with no zero-point terms. A learned potential proposed the structures, r²SCAN+rVV10 converged them, and any other method is a single point on those. This sort of step hasn't been checked against measurements on surfaces. RPBE has no dispersion term, so can put a state that dispersion binds, as it does a large adsorbed molecule, far too high. The methods' agreement is therefore also counted without it. A search with twice the effort and another seed led DFT to a highest saddle or a product over 0.1 eV lower in 8 of 28 repeated cases (by up to 1.19 eV), and to another sort of outcome in 3. On bare oxides alone, it found a lower one in 4 of 7."], "members": [{"member": "CaO", "note": "O* + Hhfac → O–H* + hfac*. hfac is hexafluoroacetylacetonate.", "r²SCAN+rVV10": -3.14, "HSE06-D3(BJ)": -3.07, "rev-vdW-DF2": -2.68, "RPBE": -1.4, "ωB97M-V": -3.14}, {"member": "CoO", "note": "O* + Hhfac → O–H* + hfac*. hfac is hexafluoroacetylacetonate. The gap all but closes on the way. HSE06-D3(BJ) is less sure here. Its own record lists a doubt.", "r²SCAN+rVV10": -2.07, "HSE06-D3(BJ)": -1.64, "rev-vdW-DF2": -1.52, "RPBE": 0.39}, {"member": "MgO", "note": "O* + Hhfac → O–H* + hfac*. hfac is hexafluoroacetylacetonate.", "r²SCAN+rVV10": -2.2, "HSE06-D3(BJ)": -2.12, "rev-vdW-DF2": -1.67, "RPBE": -0.19, "ωB97M-V": -2.17}, {"member": "NiO", "note": "O* + Hhfac → O–H* + hfac*. hfac is hexafluoroacetylacetonate. HSE06-D3(BJ) is less sure here.", "r²SCAN+rVV10": -2.08, "HSE06-D3(BJ)": -1.66, "rev-vdW-DF2": -1.31, "RPBE": 0.65}], "agreement": {"margin": 0.03, "all methods but RPBE": {"on_each_member's_sign": {"agree": 4, "disagree": 0}, "on_each_pair's_order": {"agree": 5, "disagree": 0, "too_close_to_tell": 1}}, "all methods": {"on_each_member's_sign": {"agree": 2, "disagree": 2}, "on_each_pair's_order": {"agree": 5, "disagree": 0, "too_close_to_tell": 1}}, "HSE06-D3(BJ) against r²SCAN+rVV10": {"on_each_member's_sign": {"agree": 4, "disagree": 0}, "on_each_pair's_order": {"agree": 5, "disagree": 0, "too_close_to_tell": 1}, "mean_difference": 0.25, "mean_absolute_difference_as_percent_of_the_mean_size": 10.5, "mean_absolute_difference_in_changes_between_members_as_percent_of_their_mean_size": 42.6}, "rev-vdW-DF2 against r²SCAN+rVV10": {"on_each_member's_sign": {"agree": 4, "disagree": 0}, "on_each_pair's_order": {"agree": 5, "disagree": 0, "too_close_to_tell": 1}, "mean_difference": 0.578, "mean_absolute_difference_as_percent_of_the_mean_size": 24.3, "mean_absolute_difference_in_changes_between_members_as_percent_of_their_mean_size": 28.5}, "ωB97M-V against r²SCAN+rVV10": {"on_each_member's_sign": {"agree": 2, "disagree": 0}, "on_each_pair's_order": {"agree": 1, "disagree": 0}, "mean_difference": 0.015, "mean_absolute_difference_as_percent_of_the_mean_size": 0.6, "mean_absolute_difference_in_changes_between_members_as_percent_of_their_mean_size": 3.2}, "RPBE against r²SCAN+rVV10": {"on_each_member's_sign": {"agree": 2, "disagree": 2}, "on_each_pair's_order": {"agree": 5, "disagree": 0, "too_close_to_tell": 1}, "mean_difference": 2.24, "mean_absolute_difference_as_percent_of_the_mean_size": 94.2, "mean_absolute_difference_in_changes_between_members_as_percent_of_their_mean_size": 102.7}}}]}